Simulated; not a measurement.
{"property": "nucleation of a metal on a surface: a small cluster, flat against heaped", "metal": "W", "atoms": 5, "substrate": "monolayer MoS₂", "series": ["W clusters on monolayer MoS₂, by the number of atoms", "Clusters of 5 atoms on monolayer MoS₂, by the metal", "Clusters of 5 W atoms, by the substrate"], "slab": "It's one free-standing layer. Its cell has 48 atoms.", "method": "Plane-wave PAW DFT, with a dipole correction, a 2×2 k-mesh and 0.03 eV of Gaussian smearing, from which the energies are extrapolated to none. r²SCAN+rVV10 (cutoff 450 eV) chose the structures. PBEsol (420 eV) and rev-vdW-DF2 (420 eV) relaxed those again wherever they give a value, with no wider search. Each of these has its own lattice constant. In the DFT code each final energy had a search for lower electronic states with collinear spins, which doesn't try every magnetic order. There is no spin–orbit, zero-point or thermal term, and no vibrations were calculated. The free atom is in each method's lowest state, which needn't be the real atom's.", "search": "The learned potentials PET-MAD-S v1.6.0 and PET-OMat-S v1.0.0 (with D3) and a third one relaxed 470 random, grown and altered starts, and any that split or came within 4.3 Å of its periodic image was dropped. r²SCAN+rVV10 at 450 eV on a 1×1 k-mesh shifted off Γ began to relax 22 of their low structures, and went on with 7, of which 3 had the full settings. A potential also chose some of the relaxations' steps, but every structure here ends on DFT's own forces (at most 0.06 eV/Å, or 0.08 in the other relaxed methods).", "definitions": "A cluster is heaped if an atom sits on top of others, or stands over 1.2 Å above one and clearly further from the slab, so an upright one counts. Any other is called flat, and can be tilted, puckered or even three-dimensional. Either may be a saddle. One under which a bond of the slab has parted counts apart, as reacted. Reactions, alloying and defects weren't searched for. But for their difference, the energies are of the lower of flat and heaped, and a positive binding is a gain.", "known_errors": "This method missed our own marks against measurements. In r²SCAN+rVV10, dimers' binding on metals had a median error of 47% (0.09 eV; always guessing the measured median gives 34%), too strong in 6 of 14, with the right sign in 10 of 11 changes over 0.1 eV. Lone atoms' binding, nearly all on metals, had a median error of 26% (0.53 eV; always guessing the measured median gives 15%), too strong in 21 of 26, with the right sign in 48 of 62 changes over 0.1 eV. Whether the flat cluster of six is the lower gave the observed wetting in 50 of 59 pairs, and wrongly said 'wets' in 9 and 'does not wet' in 0, while guessing that metals alone are wetted gets 50. No nitride, silica or passivated face was among these. A search of twice the effort from another seed, on 25 random pairs of this sort, ended over 0.1 eV lower for 8 of 129 structures and as much higher for 1 (by at most 1.2 eV, or 11% of that one's binding against free atoms). It found 6 forms that the first hadn't, and missed 3. With a denser mesh (and a metal one layer thicker) or a wider sheet, the binding per atom of 12 clusters of four against free atoms moved by at most 0.09 eV (2%). Heaped less flat moved by at most 0.11 eV (10% of its mean size), but for one case whose new search missed the lowest heap, by 2.0 eV.", "doubts": ["Some of these results are doubtful; see the notes after them."], "note": "Its flat form's atoms differ in height by 1.1 Å, so that form isn't a level layer.", "energies_eV": {"heaped less flat, for the whole cluster (positive if flat is lower)": {"PBEsol": -2.47, "rev-vdW-DF2": -2.41}, "binding per atom, against lone adatoms": {"r²SCAN+rVV10": 2.9}, "binding of the last atom, against a lone adatom": {"r²SCAN+rVV10": 3.76}, "energy per atom over the bulk metal": {"r²SCAN+rVV10": 3.53, "PBEsol": 3.33, "rev-vdW-DF2": 3.24}, "binding per atom, against free atoms": {"r²SCAN+rVV10": 4.82, "PBEsol": 5.81, "rev-vdW-DF2": 5.49}, "binding against two clusters, of 3 and 2 atoms": {"r²SCAN+rVV10": 5.72}}, "agreement_on_the_sign": {"heaped less flat, for the whole cluster (positive if flat is lower)": "all 3 methods agree", "binding per atom, against lone adatoms": "all 3 methods agree"}, "reacted_over_the_lowest_intact_in_r²SCAN+rVV10_eV": -0.63, "structures_in_r²SCAN+rVV10": {"surface_cell_ang": [[12.69, 0.0], [6.34, 10.99]], "flat": {"shape": "three-dimensional", "raised_atoms": 0, "distances_between_neighbours_ang": [2.35, 2.36, 2.41, 2.57, 2.63, 2.64, 2.84], "each_atom's_nearest_in_the_slab_ang": ["S 2.34", "S 2.43", "S 2.39", "S 2.25, S 2.30, S 2.41", "S 2.29, S 2.41"], "heights_over_the_clean_slab's_highest_atom_but_H_ang": [2.21, 2.23, 2.47, 1.38, 1.53], "largest_move_of_a_slab_atom_but_H_ang": 0.29, "bader_charge_e": 2.23, "atoms'_Hirshfeld_moments_muB": [0.7, 0.9, -0.5, -0.4, -0.7], "moment_of_the_cell_muB": 0.0, "highest_filled_and_lowest_empty_level_on_the_mesh_from_the_vacuum_eV": [-4.38, -4.08], "binding_within_the_cluster_lifted_off_and_frozen_eV": 15.52, "binding_of_that_frozen_cluster_to_the_slab_eV": 6.3, "distance_to_its_periodic_image_ang": 8.3, "atoms_from_its_middle_ang": ["W -0.61 -0.91 0.25", "W 1.81 0.57 0.26", "W -0.43 1.43 0.51", "W -2.60 0.60 -0.58", "W 1.82 -1.68 -0.44"], "nearest_slab_atoms_ang": ["S -1.08 1.76 -1.77", "S 0.19 -1.11 -1.94", "S -2.81 -1.25 -1.94", "S 3.65 -1.14 -1.92", "S -4.36 1.54 -1.93", "S 2.02 1.53 -1.96", "S 1.99 -3.88 -1.91", "Mo -2.78 0.61 -3.56", "Mo 1.98 -2.04 -3.52"]}, "heaped": {"shape": "three-dimensional", "raised_atoms": 2, "distances_between_neighbours_ang": [2.32, 2.36, 2.47, 2.5, 2.59, 2.65, 2.7, 2.86, 3.02], "each_atom's_nearest_in_the_slab_ang": ["S 2.26, S 2.27, S 2.48", "S 2.34, S 2.41, S 2.57", "S 3.54", "S 2.34, S 2.36, S 2.48", "S 3.48"], "heights_over_the_clean_slab's_highest_atom_but_H_ang": [1.37, 1.56, 3.48, 1.54, 3.44], "largest_move_of_a_slab_atom_but_H_ang": 0.27, "bader_charge_e": 2.15, "atoms'_Hirshfeld_moments_muB": [0.0, 0.0, 0.0, 0.0, 0.0], "moment_of_the_cell_muB": 0.0, "highest_filled_and_lowest_empty_level_on_the_mesh_from_the_vacuum_eV": [-3.97, -3.55], "binding_within_the_cluster_lifted_off_and_frozen_eV": 17.24, "binding_of_that_frozen_cluster_to_the_slab_eV": 6.88, "distance_to_its_periodic_image_ang": 9.8, "atoms_from_its_middle_ang": ["W -1.65 0.77 -0.91", "W -0.25 -1.47 -0.72", "W -0.38 0.85 1.20", "W 1.20 0.81 -0.74", "W 1.08 -0.95 1.16"], "nearest_slab_atoms_ang": ["S -2.01 -0.99 -2.29", "S -0.25 2.08 -2.11", "S 1.38 -0.91 -2.31", "S 2.89 1.87 -2.20", "S -3.46 1.85 -2.21", "S -0.30 -3.58 -2.19", "Mo -1.93 0.94 -3.88", "Mo 1.31 0.96 -3.86", "Mo -0.31 -1.81 -3.91"]}, "reacted": {"shape": "three-dimensional", "distances_between_neighbours_ang": [2.26, 2.42, 2.51, 2.52, 2.53, 2.78, 2.92], "each_atom's_nearest_in_the_slab_ang": ["S 2.31", "S 2.31, S 2.49", "S 2.38, S 2.49, S 2.56", "S 2.46, S 2.50, S 2.51, Mo 2.62, Mo 2.63", "S 2.50"], "heights_over_the_clean_slab's_highest_atom_but_H_ang": [2.18, 1.97, 1.43, 0.27, 2.26], "slab_bonds_parted": {"Mo–S": 3}, "largest_move_of_a_slab_atom_but_H_ang": 2.8, "bader_charge_e": 2.63, "atoms'_Hirshfeld_moments_muB": [0.8, 0.5, -0.6, 0.1, -0.8], "moment_of_the_cell_muB": 0.0, "highest_filled_and_lowest_empty_level_on_the_mesh_from_the_vacuum_eV": [-4.62, -4.3], "distance_to_its_periodic_image_ang": 8.7, "atoms_from_its_middle_ang": ["W 1.75 -0.63 0.56", "W -0.53 0.94 0.34", "W -0.51 -1.51 -0.19", "W -2.47 -0.43 -1.35", "W 1.77 1.63 0.64"], "nearest_slab_atoms_ang": ["S -0.30 1.80 -1.78", "S 1.44 -0.87 -1.72", "S -2.29 -0.63 1.14", "S -3.38 1.82 -1.69", "S -0.32 -3.55 -1.59", "S 2.87 1.89 -1.60", "S -4.93 -0.86 -1.62", "Mo -1.89 1.04 -3.44", "Mo -3.49 -1.83 -3.34", "Mo -0.38 -1.70 -3.16", "S -3.44 -3.60 -1.70"]}}, "lone_adatom": {"binding_against_the_free_atom_eV": {"r²SCAN+rVV10": 1.92}, "in_r²SCAN+rVV10": {"each_atom's_nearest_in_the_slab_ang": ["S 2.36, S 2.36, S 2.36"], "heights_over_the_clean_slab's_highest_atom_but_H_ang": [1.47], "largest_move_of_a_slab_atom_but_H_ang": 0.12, "bader_charge_e": 0.76, "atoms'_Hirshfeld_moments_muB": [3.7], "moment_of_the_cell_muB": 6.0, "highest_filled_and_lowest_empty_level_on_the_mesh_from_the_vacuum_eV": [-4.89, -4.35]}}, "free_atom's_unpaired_electrons": {"r²SCAN+rVV10": 6.0, "PBEsol": 6.0, "rev-vdW-DF2": 6.0, "HSE06+D3(BJ)": 6.0}, "bulk_metal_cohesive_energy_eV": {"r²SCAN+rVV10": 8.35, "PBEsol": 9.14, "rev-vdW-DF2": 8.73}, "clean_slab_in_r²SCAN+rVV10": {"band_edges_from_the_vacuum_on_a_3x3_mesh_through_Gamma_eV": [-6.16, -4.39]}, "other_runs": "Those of the lone adatom, the clean slab and the other references are in this pair's record of two atoms, and each smaller cluster's in its own.", "notes_on_the_results": {"doubts": ["With 1, 2, 3, 4 and 5 W a reacted structure lies lower in r²SCAN+rVV10, so the intact ones that the energies use are only metastable.", "The program questioned the state or energy of the flat cluster in r²SCAN+rVV10 (unconfirmed_state)."]}, "run_times": ["relaxations with a learned potential, and not DFT, 5 runs (53 atoms): 1 to 14 s each on one shared H100.", "search for a cluster's structures on the learned potential PET-MAD-S v1.6.0 (53 atoms): 359 s on 8 vCPUs (AMD EPYC).", "search for a cluster's structures on the learned potential PET-OMat-S v1.0.0 (53 atoms): 275 s on 8 vCPUs (AMD EPYC).", "r²SCAN+rVV10 points of a first look at a cluster, in the DFT code, 10 runs (53 atoms): 129 to 426 s each on 8 vCPUs (AMD EPYC, Intel Xeon).", "r²SCAN+rVV10 points of a first look at a cluster (first steps chosen on PET-MAD-S v1.6.0, corrected to them), in the DFT code, 6 runs (53 atoms): 220 to 326 s each on 8 vCPUs (AMD EPYC).", "r²SCAN+rVV10 points of a first look at a cluster (first steps chosen on PET-OMat-S v1.0.0, corrected to them), in the DFT code, 6 runs (53 atoms): 138 to 380 s each on 8 vCPUs (AMD EPYC).", "r²SCAN+rVV10 points that relax a cluster, in the DFT code, 4 runs (53 atoms): 164 to 489 s each on 8 vCPUs (AMD EPYC).", "r²SCAN+rVV10 points that relax a cluster (first steps chosen on PET-OMat-S v1.0.0, corrected to them), in the DFT code, 2 runs (53 atoms): 82 to 109 s each on 8 vCPUs (AMD EPYC).", "r²SCAN+rVV10 points that relax a cluster (first steps chosen on PET-MAD-S v1.6.0, corrected to them), in the DFT code (53 atoms): 306 s on 8 vCPUs (AMD EPYC).", "r²SCAN+rVV10 points that relax a cluster, with the search for lower states, in the DFT code, 2 runs (53 atoms): 343 to 590 s each on 16 vCPUs (AMD EPYC).", "r²SCAN+rVV10 points that relax a cluster, with the search for lower states (first steps chosen on PET-OMat-S v1.0.0, corrected to them), in the DFT code (53 atoms): 1,087 s on 16 vCPUs (AMD EPYC).", "PBEsol points that relax a cluster, with the search for lower states, in the DFT code, 2 runs (53 atoms): 125 to 224 s each on 16 vCPUs (AMD EPYC).", "rev-vdW-DF2 points that relax a cluster, with the search for lower states, in the DFT code, 2 runs (53 atoms): 168 to 361 s each on 16 vCPUs (AMD EPYC).", "r²SCAN+rVV10 single points of a cluster lifted off its slab, with the search for lower states, in the DFT code, 2 runs (5 atoms): 206 to 339 s each on 8 vCPUs (AMD EPYC)."]}